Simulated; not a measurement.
{"formula": "Cu4Zr7S16", "space_group": "R3m", "property": "Bader charges", "method": {"name": "r²SCAN, with Bader's analysis of the density", "program": "our DFT code", "known_error": "In our tests on over 100 crystals, our DFT code's and VASP's mean charges of an element differed by 0.01 e in the median, and by about 0.3 e at most, in perchlorates, where our DFT code's match a calculation with all the electrons."}, "notes": ["Sites are numbered by element in the order of the structure's list, and are given only where an element's atoms differ by 0.05 e or more.", "A Bader charge is not an oxidation state: in a salt it's usually smaller, and in an alloy it also counts how the atoms share the space.", "Our own script averages the atoms' charges, and gives any maximum of the density on a bond between two like atoms of a non-metal or metalloid to those atoms.", "The remaining notes are on the crystal's structure and ground state.", "r²SCAN puts Cu's and Ag's filled d levels too high, so such a compound's gap is typically 0.6 to 1.1 eV too narrow, and can close."], "structure": {"cell": {"a": 7.424, "c": 35.788}, "sites": [["Cu", "3a", 0, 0, 0], ["Cu", "3a", 0, 0, 0.119], ["Cu", "3a", 0, 0, 0.2866], ["Cu", "3a", 0, 0, 0.6202], ["Zr", "3a", 0, 0, 0.8099], ["Zr", "9b", 0.1616, 0.8384, 0.3891], ["Zr", "9b", 0.1676, 0.8324, 0.8931], ["S", "3a", 0, 0, 0.1845], ["S", "3a", 0, 0, 0.4304], ["S", "3a", 0, 0, 0.6838], ["S", "3a", 0, 0, 0.9341], ["S", "9b", 0.1612, 0.8388, 0.7658], ["S", "9b", 0.1678, 0.8322, 0.2642], ["S", "9b", 0.1694, 0.8306, 0.0176], ["S", "9b", 0.1743, 0.8257, 0.5178]], "relaxed_in": "r²SCAN", "starting_structure": "a guess, made by putting other elements into another crystal's structure, and relaxing or resizing it with learned potentials"}, "values": {"mean_charges_e": {"Cu": 0.6, "Zr": 2.17, "S": -1.1}, "charges_of_unlike_sites_e": {"Cu1": 0.63, "Cu2": 0.64, "Cu3": 0.53, "Cu4": 0.63, "S1": -1.14, "S2": -1.09, "S3": -1.16, "S4": -1.14, "S5": -1.16, "S6": -1.03, "S7": -1.06, "S8": -1.1}, "mean_basin_volumes_Å3": {"Cu": 13.9, "Zr": 12.4, "S": 26.7}}, "ground_state": {"method": "r²SCAN", "program": "our DFT code", "energy_above_hull_meV_per_atom": 0, "magnetic_order": "none"}, "run_times": {"this_property": ["Our DFT code, r²SCAN single point with Bader charges (27 atoms, 108 k-points): 28 s on 16 vCPUs (AMD EPYC)."]}}